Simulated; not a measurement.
{"formula": "FrK4F5", "space_group": "C2/m", "property": "Bader charges", "method": {"name": "r²SCAN, with Bader's analysis of the density", "program": "our DFT code", "known_error": "In our tests on over 100 crystals, our DFT code's and VASP's mean charges of an element differed by 0.01 e in the median, and by about 0.3 e at most, in perchlorates, where our DFT code's match a calculation with all the electrons."}, "notes": ["A Bader charge is not an oxidation state: in a salt it's usually smaller, and in an alloy it also counts how the atoms share the space.", "Our own script averages the atoms' charges, and gives any maximum of the density on a bond between two like atoms of a non-metal or metalloid to those atoms.", "The values leave out spin–orbit coupling.", "The remaining notes are on the crystal's structure and ground state.", "Nearly all the compounds of Fr from which the hull is built are copies of like elements' compounds, so a missing competing phase is likelier than usual.", "The gap of a halide in r²SCAN is typically 25 to 35% too narrow, by our tests.", "With spin–orbit coupling a gap in r²SCAN is usually too narrow, so it needn't be nearer the real one than the gap without."], "values": {"mean_charges_e": {"Fr": 0.9, "K": 0.88, "F": -0.88}, "mean_basin_volumes_Å3": {"Fr": 36.9, "K": 20.0, "F": 18.3}}, "structure": {"cell": {"a": 12.834, "b": 3.895, "c": 9.562, "beta": 119.22}, "sites": [["Fr", "2a", 0, 0, 0], ["K", "4i", 0.2, 0, 0.7882], ["K", "4i", 0.4021, 0, 0.5948], ["F", "2c", 0, 0, 0.5], ["F", "4i", 0.2077, 0, 0.3209], ["F", "4i", 0.3863, 0, 0.1191]], "relaxed_in": "r²SCAN", "starting_structure": "a guess, made by putting other elements into another crystal's structure, with its cell estimated from like compounds, by learned potentials and a fit to DFT's volumes"}, "ground_state": {"method": "r²SCAN", "program": "our DFT code", "energy_above_hull_meV_per_atom": 29, "magnetic_order": "none"}, "run_times": {"this_property": ["Our DFT code, r²SCAN single point with Bader charges (10 atoms, 200 k-points): 21 s on 4 vCPUs (Intel Xeon)."]}}